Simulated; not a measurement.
{"series": "Adsorption of oxidants on Ge(100)-(2×1), with one H on each dimer atom", "what_changes": "the oxidant", "about": "These values are gathered from the members' own records, and the series may have further members that aren't given here. A pair of members is compared in the methods that have both. The methods disagree on it if two put it in opposite orders, each by more than any stated margin, and it's otherwise too close to tell if one is within that margin. Signs are counted likewise. A percentage is null where the mean size is within the margin. Agreement between methods doesn't show that they're right.", "quantities": [{"quantity": "adsorption energy, in eV", "methods_and_checks": ["Plane-wave PAW DFT, with one adsorbate in a periodic slab's cell. A learned potential proposed the poses, r²SCAN+rVV10 relaxed the best, and the other functionals took its lowest structure, which they relaxed again on metals and left as it was elsewhere, so another form may be lower in them. Each value is for the lowest structure found in which the adsorbate stays whole, counted from the clean slab and the free adsorbate, and is negative for binding. A member that reacted in every start, or in effect in its lowest structure, is missing. Reactions weren't searched for and no barrier was calculated, so a member with no remark on a lower product may be only metastable too. Members can also differ in their cell, as each one's coverage shows, and unlike surfaces in their slab's thickness and in how fully they're ended."], "members": [{"member": "H2O", "note": "0.8 per nm²; no bond to the surface; its class is unchecked against measurements", "r²SCAN+rVV10": -0.26, "rev-vdW-DF2": -0.21, "RPBE-D3": -0.21, "HSE06-D3": -0.24, "ωB97M-V": -0.27}, {"member": "O3", "note": "0.8 per nm²; O bonded to the surface's Ge at 1.84 Å, with 1 Ge–Ge bond of the slab opened, in effect an addition, in which a Ge–Ge bond has opened and an H of the slab has moved to another atom; the search also met a lower product of a reaction, at -2.84 eV in r²SCAN+rVV10; its class is unchecked against measurements", "r²SCAN+rVV10": -2.09, "rev-vdW-DF2": -1.8, "RPBE-D3": -1.53, "HSE06-D3": -2.08, "ωB97M-V": -2.45}, {"member": "N2O", "note": "0.8 per nm²; no bond to the surface; its class is unchecked against measurements", "r²SCAN+rVV10": -0.19, "rev-vdW-DF2": -0.15, "RPBE-D3": -0.16, "HSE06-D3": -0.2, "ωB97M-V": -0.23}, {"member": "CO2", "note": "0.8 per nm²; no bond to the surface; its class is unchecked against measurements", "r²SCAN+rVV10": -0.2, "rev-vdW-DF2": -0.15, "RPBE-D3": -0.16, "HSE06-D3": -0.2, "ωB97M-V": -0.22}], "agreement": {"margin": 0.05, "all methods": {"on_each_member's_sign": {"agree": 4, "disagree": 0}, "on_each_pair's_order": {"agree": 3, "disagree": 0, "too_close_to_tell": 3}}, "rev-vdW-DF2 against r²SCAN+rVV10": {"on_each_member's_sign": {"agree": 4, "disagree": 0}, "on_each_pair's_order": {"agree": 5, "disagree": 0, "too_close_to_tell": 1}, "mean_difference": 0.107, "mean_absolute_difference_as_percent_of_the_mean_size": 15.7, "mean_absolute_difference_in_changes_between_members_as_percent_of_their_mean_size": 13.0}, "RPBE-D3 against r²SCAN+rVV10": {"on_each_member's_sign": {"agree": 4, "disagree": 0}, "on_each_pair's_order": {"agree": 3, "disagree": 0, "too_close_to_tell": 3}, "mean_difference": 0.17, "mean_absolute_difference_as_percent_of_the_mean_size": 24.8, "mean_absolute_difference_in_changes_between_members_as_percent_of_their_mean_size": 27.8}, "HSE06-D3 against r²SCAN+rVV10": {"on_each_member's_sign": {"agree": 4, "disagree": 0}, "on_each_pair's_order": {"agree": 3, "disagree": 0, "too_close_to_tell": 3}, "mean_difference": 0.005, "mean_absolute_difference_as_percent_of_the_mean_size": 1.5, "mean_absolute_difference_in_changes_between_members_as_percent_of_their_mean_size": 1.7}, "ωB97M-V against r²SCAN+rVV10": {"on_each_member's_sign": {"agree": 4, "disagree": 0}, "on_each_pair's_order": {"agree": 3, "disagree": 0, "too_close_to_tell": 3}, "mean_difference": -0.108, "mean_absolute_difference_as_percent_of_the_mean_size": 15.7, "mean_absolute_difference_in_changes_between_members_as_percent_of_their_mean_size": 18.6}}}]}